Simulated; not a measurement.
{"material": "F-43m ZnSe(100) on Fm-3m SrSe(100)", "family": "junctions of semiconductors and insulators", "design": {"substrate": "SrSe", "film": "ZnSe", "fit": 1}, "method": "One abrupt interface between two stoichiometric slabs in vacuum, at 0 K, with the film strained to the substrate. Indices are on the axes of each space group's standard setting. Each crystal was relaxed beforehand in r²SCAN+rVV10 in VASP. The learned potential PET-MAD ranked its faces and endings, and with D3 chose the arrangement, and but for magnetic metals and some other magnets set the film's thinning and inner displacements and each slab's far face, which DFT holds as they are. r²SCAN+rVV10 in our DFT code (PAW, 480 eV, dipole correction) relaxed up to 6 Å on each side of the interface, and the same atoms of each slab alone, for up to three pairs of endings. The values are those of the pair with the highest work of separation less the cost of its two cuts, which is the potential's less what the bare slabs gain in DFT. Band edges are those of the unstrained bulk crystals in HSE06, plus any spin–orbit shift from r²SCAN in VASP, lined up by the atoms' potentials in each slab's middle, and followed to the interface along any field there.", "check_against_measurements": {"summary": "The valence offsets were compared with published measurements on 103 pairs, whatever face was measured, and the conduction offsets on 40, many of them derived from measured gaps. They were 0.91 and 0.93 eV off (root mean square). Half of the valence offsets were within 0.38 eV, but 19 missed by over 1 eV, and the worst by 3.9 eV. Sorted afterwards, those with a face that is said to be made neutral by a partly filled plane, or with a warning of a field, did no better than predicting no change, and those with a gap of over 6 eV were about 1.2 eV off. The work and the dipole are unchecked. About a fifth of the library was added after this comparison: most of its magnets, ordered alloys and semimetals, every crystal of over 24 atoms, and those with Pr, Nd or a noble gas.", "properties": {"valence offset": {"bar": "missed, with a mean error in a change of 0.92 eV, against a bar of 0.35 and 1.76 for predicting no change", "least_change_taken_as_resolved": "0.95 eV"}, "conduction offset": {"bar": "missed, with a mean error in a change of 0.70 eV, against a bar of 0.35 and 1.42 for predicting no change", "least_change_taken_as_resolved": "0.95 eV"}}}, "known_limit": "Our DFT code often warns that a k-mesh, which is shifted off Γ, lacks the crystal's symmetry. For 107 bulk crystals with that warning, the HSE06 gaps were within 0.1 eV of VASP's. Its effect on the slabs is untested.", "warnings": ["Nothing tests how far the two crystals would react in time, or whether this interface could be grown. Other faces, endings or oxygen contents can give very different values."], "caution": "Some of these results are doubtful; see the notes after them.", "substrate": {"formula": "SrSe", "space_group": "Fm-3m", "lattice_lengths_A": [6.251, 6.251, 6.251], "face": "(100)", "cells_in_the_ending": 1, "outer_planes_before_relaxing": "SrSe, SrSe at 3.1 Å", "on_the_relaxed_bare_face": "each element's outermost atom lies at a depth of 0.0 Å for Se and 0.1 Å for Sr", "hse06_gap_eV": 2.94, "r2scan_rvv10_gap_without_spin_orbit_coupling_eV": 2.6, "spin_orbit_coupling_included": true, "bare_ionisation_energy_eV": 4.91, "bare_electron_affinity_eV": 1.97}, "film": {"formula": "ZnSe", "space_group": "F-43m", "lattice_lengths_A": [5.645, 5.645, 5.645], "face": "(100)", "cells_in_the_ending": 2, "outer_planes_before_relaxing": "Se, Zn₂ at 1.4 Å, Se₂ at 2.8 Å", "on_the_relaxed_bare_face": "each element's outermost atom lies at a depth of 0.0 Å for Se and 1.7 Å for Zn", "note": "The lattice lengths are the unstrained crystal's, and the bare levels the strained film's.", "hse06_gap_eV": 2.34, "r2scan_rvv10_gap_without_spin_orbit_coupling_eV": 1.87, "spin_orbit_coupling_included": true, "bare_ionisation_energy_eV": 7.21, "bare_electron_affinity_eV": 4.87}, "fit": "10 cells of ZnSe(100) on 8 of SrSe(100), with [02-1] along [001], in 156.3 Å² and 236 atoms; the film is strained by −0.9% and −0.9% in the plane and +1.1% along its normal", "values": {"valence_offset_eV": -1.97, "conduction_offset_eV": -2.57, "work_of_separation_J_per_m2": 0.2, "shortest_distance_across_A": 3.23, "interface_dipole_eV": 0.34, "alignment": "staggered (type II), with the lower conduction edge in ZnSe and the higher valence edge in SrSe"}, "standard_errors": {"valence_offset_eV": 0.2, "conduction_offset_eV": 0.2, "interface_dipole_eV": 0.2}, "definitions": {"valence_offset_eV": "The film's valence edge less the substrate's.", "conduction_offset_eV": "The film's conduction edge less the substrate's.", "work_of_separation_J_per_m2": "The energy to part the interface into two relaxed slabs, with the film still strained.", "shortest_distance_across_A": "The shortest distance between an atom of the substrate and one of the film.", "interface_dipole_eV": "How far joining raises the film's levels against the substrate's, from where a common vacuum level puts them.", "standard_errors": "Rough allowances for tied endings, a field in a slab, charge in r²SCAN's bands or a semimetal's gap on the k-mesh. They aren't statistical, and leave out the method's own error."}, "search": ["the learned potential PET-MAD, with D3's dispersion, relaxed 32 placings of 2 pairs of endings, and has a work of separation of 0.32 J/m² for this one", "SrSe ends, before relaxing and in one cell of its face, in SrSe, SrSe at 3.1 Å", "ZnSe(100) is made neutral by a partly filled outer plane, and ends, before relaxing and in 2 cells of its face, in Se, Zn₂ at 1.4 Å, Se₂ at 2.8 Å"], "other_endings": [], "bonding": "shortest distance across 3.23 Å (Se–Se, the film's atom first); contacts within 1.17 times their covalent radii and 0.7 Å of both atoms' shortest: Se–Sr 2.6 per nm² at 3.39–3.49 Å", "structure": {"cell_A": [[8.84, 8.84, 0.0], [-8.84, 8.84, 0.0], [0.0, 0.0, 53.76]], "symbols": "Sr Se Sr Se Sr Se Sr Se Sr Se Sr Se Sr Se Sr Se Sr Se Sr Se Sr Se Sr Se Sr Se Sr Se Sr Se Sr Se Sr Se Sr Se Sr Se Sr Se Sr Se Sr Se Sr Se Sr Se Sr Se Sr Se Sr Se Sr Se Sr Se Sr Se Sr Se Sr Se Sr Se Sr Se Sr Se Sr Se Sr Se Sr Se Sr Se Sr Se Sr Se Sr Se Sr Se Sr Se Sr Se Sr Se Sr Se Sr Se Se Zn Zn Se Se Zn Zn Se Se Zn Zn Se Se Zn Zn Se Se Zn Zn Se Se Zn Zn Se Se Zn Zn Se Se Zn Zn Se Se Zn Zn Se Se Zn Zn Se Se Zn Zn Se Se Zn Zn Se Se Zn Zn Se Se Zn Zn Se Se Zn Zn Se Se Zn Zn Se Se Zn Zn Se Se Zn Zn Se Se Zn Zn Se Se Zn Zn Se Se Zn Zn Se Se Zn Zn Se Se Zn Zn Se Se Zn Zn Se Se Zn Zn Se Se Zn Zn Se Se Zn Zn Se Se Zn Zn Se Se Zn Zn Se Se Zn Zn Se Se Zn Zn Se Se Zn Zn Se Se Zn Zn Se Se Zn Zn Se Se Zn Zn Se", "substrate_atoms": 96, "positions_from_the_learned_potential_A": [[-2.21, 6.63, 7.37], [-4.42, 4.42, 7.29], [-4.42, 4.43, 10.41], [-2.21, 6.63, 10.43], [-2.21, 6.63, 13.54], [4.42, 13.26, 13.54], [4.42, 13.26, 16.67], [-2.21, 6.63, 16.67], [-2.23, 6.63, 19.82], [4.4, 13.25, 19.75], [4.41, 13.21, 22.85], [-2.28, 6.59, 22.86], [-2.21, 11.05, 7.37], [-4.42, 8.84, 7.29], [-4.42, 8.85, 10.41], [-2.21, 11.05, 10.43], [-2.21, 11.05, 13.54], [-4.42, 8.84, 13.54], [-4.42, 8.84, 16.67], [-2.21, 11.05, 16.67], [-2.21, 11.04, 19.87], [-4.43, 8.84, 19.79], [-4.47, 8.83, 22.99], [-2.21, 11.03, 22.95], [2.21, 2.21, 7.37], [0.0, 0.0, 7.29], [-8.84, 8.85, 10.41], [2.21, 2.21, 10.43], [2.21, 2.21, 13.54], [0.0, 0.0, 13.54], [0.0, 0.0, 16.67], [2.21, 2.21, 16.67], [2.22, 2.22, 19.83], [-8.83, 8.84, 19.76], [-0.0, 0.02, 22.88], [2.17, 2.26, 22.86], [2.21, 6.63, 7.37], [0.0, 4.42, 7.29], [0.0, 4.43, 10.41], [2.21, 6.63, 10.43], [2.21, 6.63, 13.54], [-0.0, 4.42, 13.54], [-0.0, 4.42, 16.67], [2.21, 6.63, 16.67], [2.21, 6.62, 19.83], [-0.01, 4.43, 19.76], [-0.02, 4.44, 22.89], [2.21, 6.62, 22.87], [2.21, 11.05, 7.37], [0.0, 8.84, 7.29], [0.0, 8.85, 10.41], [2.21, 11.05, 10.43], [2.21, 11.05, 13.54], [-0.0, 8.84, 13.54], [0.0, 8.84, 16.67], [2.21, 11.05, 16.67], [2.2, 11.02, 19.82], [-0.02, 8.83, 19.79], [-0.03, 8.79, 23.01], [2.24, 10.97, 22.84], [-6.63, 6.63, 7.37], [0.0, 13.27, 7.29], [0.0, 13.27, 10.41], [-6.63, 6.63, 10.43], [-6.63, 6.63, 13.54], [0.0, 13.26, 13.54], [0.0, 13.26, 16.67], [2.21, 15.47, 16.67], [2.2, 15.46, 19.83], [0.0, 13.24, 19.79], [0.03, 13.23, 23.0], [2.2, 15.45, 22.88], [6.63, 6.63, 7.37], [4.42, 4.42, 7.29], [-4.42, 13.27, 10.41], [6.63, 6.63, 10.43], [6.63, 6.63, 13.54], [-4.42, 13.26, 13.54], [-4.42, 13.26, 16.67], [6.63, 6.63, 16.67], [-2.2, 15.45, 19.83], [-4.41, 13.26, 19.79], [-4.4, 13.27, 23.0], [-2.16, 15.48, 22.88], [-2.21, 2.21, 7.37], [4.42, 8.84, 7.29], [4.43, 8.85, 10.41], [-2.21, 2.21, 10.43], [6.63, 11.05, 13.54], [4.42, 8.84, 13.54], [4.42, 8.84, 16.67], [6.63, 11.05, 16.67], [6.63, 11.04, 19.75], [4.43, 8.82, 19.75], [4.45, 8.81, 22.87], [6.63, 11.05, 22.71], [3.93, 11.73, 46.47], [-0.27, 2.46, 44.74], [4.61, 10.4, 44.74], [3.05, 9.08, 43.4], [6.59, 10.85, 43.4], [2.15, 10.84, 41.96], [3.96, 7.33, 41.96], [3.94, 11.74, 40.54], [5.71, 8.2, 40.54], [-0.48, 2.9, 39.11], [4.82, 9.97, 39.11], [3.05, 9.08, 37.68], [6.59, 10.85, 37.68], [7.48, 9.08, 36.25], [-3.13, 3.78, 36.25], [3.94, 11.74, 34.83], [5.71, 8.2, 34.83], [-0.48, 2.9, 33.4], [4.82, 9.97, 33.4], [3.05, 9.1, 31.98], [6.59, 10.86, 31.92], [7.5, 9.05, 30.55], [-3.15, 3.82, 30.54], [3.92, 11.75, 29.08], [5.71, 8.18, 29.1], [2.59, 13.3, 27.78], [5.28, 10.19, 27.84], [6.6, 10.86, 26.08], [0.39, 1.12, 46.47], [-3.8, 9.54, 44.74], [-7.77, 8.63, 44.74], [-0.48, 16.16, 43.4], [-5.79, 9.08, 43.4], [7.46, 9.08, 41.96], [0.42, 14.4, 41.96], [0.4, 1.13, 40.54], [2.17, 15.27, 40.54], [-4.02, 9.97, 39.11], [-7.55, 8.2, 39.11], [-0.48, 16.16, 37.68], [-5.79, 9.08, 37.68], [-4.9, 7.32, 36.25], [-6.67, 10.85, 36.25], [0.4, 1.13, 34.83], [2.17, 15.27, 34.83], [-4.02, 9.97, 33.4], [-7.55, 8.2, 33.4], [-0.48, 16.16, 31.98], [-5.78, 9.08, 31.94], [-4.88, 7.29, 30.55], [-6.68, 10.87, 30.56], [0.43, 1.11, 29.09], [2.17, 15.27, 29.09], [-0.92, 2.68, 27.84], [-7.08, 8.41, 27.77], [-5.73, 9.14, 26.06], [2.16, 6.42, 46.47], [-2.03, 14.84, 44.74], [2.84, 5.09, 44.74], [1.28, 3.78, 43.4], [4.82, 5.55, 43.4], [0.38, 5.54, 41.96], [-6.65, 10.86, 41.96], [2.17, 6.43, 40.54], [-4.9, 11.74, 40.54], [-2.25, 15.27, 39.11], [3.05, 4.66, 39.11], [1.29, 3.78, 37.68], [4.82, 5.55, 37.68], [-3.13, 12.62, 36.25], [3.94, 7.32, 36.25], [2.17, 6.43, 34.83], [-4.9, 11.74, 34.83], [-2.25, 15.27, 33.4], [3.05, 4.66, 33.4], [1.28, 3.77, 31.98], [4.83, 5.55, 31.96], [-3.13, 12.6, 30.57], [3.94, 7.35, 30.59], [2.17, 6.43, 29.16], [-4.91, 11.77, 29.09], [0.94, 7.98, 27.79], [3.43, 4.9, 27.79], [4.68, 5.73, 26.04], [-1.38, 13.5, 46.47], [3.27, 13.07, 44.74], [-0.7, 12.17, 44.74], [-2.25, 10.85, 43.4], [1.29, 12.62, 43.4], [-3.15, 12.61, 41.96], [-1.35, 9.1, 41.96], [-1.37, 13.5, 40.54], [0.4, 9.97, 40.54], [3.05, 13.5, 39.11], [-0.48, 11.74, 39.11], [-2.25, 10.85, 37.68], [1.29, 12.62, 37.68], [2.17, 10.85, 36.25], [0.4, 14.39, 36.25], [-1.37, 13.5, 34.83], [0.4, 9.97, 34.83], [3.05, 13.5, 33.4], [-0.48, 11.74, 33.4], [-2.25, 10.85, 31.97], [1.28, 12.63, 31.94], [2.18, 10.84, 30.55], [0.38, 14.42, 30.55], [-1.39, 13.5, 29.08], [0.4, 9.95, 29.09], [6.15, 6.2, 27.76], [-0.09, 11.93, 27.8], [1.26, 12.56, 26.05], [-3.15, 8.19, 46.47], [1.5, 7.77, 44.74], [-2.46, 6.86, 44.74], [-4.02, 5.55, 43.4], [-0.48, 7.32, 43.4], [-4.92, 7.31, 41.96], [-3.12, 3.79, 41.96], [-3.13, 8.2, 40.54], [-1.37, 4.66, 40.54], [1.29, 8.2, 39.11], [-2.25, 6.43, 39.11], [-4.02, 5.55, 37.68], [-0.48, 7.32, 37.68], [0.4, 5.55, 36.25], [-1.37, 9.08, 36.25], [-3.13, 8.2, 34.83], [-1.37, 4.66, 34.83], [1.29, 8.2, 33.4], [-2.25, 6.43, 33.4], [-4.02, 5.55, 31.98], [-0.48, 7.32, 31.96], [0.39, 5.52, 30.58], [-1.37, 9.11, 30.57], [-3.11, 8.2, 29.08], [-1.37, 4.7, 29.08], [-4.41, 9.79, 27.82], [-1.78, 6.7, 27.73], [-0.32, 7.21, 26.01]], "relaxed_positions_A": [[-2.21, 6.63, 7.37], [-4.42, 4.42, 7.29], [-4.42, 4.43, 10.41], [-2.21, 6.63, 10.43], [-2.21, 6.63, 13.54], [4.42, 13.26, 13.54], [4.42, 13.26, 16.67], [-2.21, 6.63, 16.67], [-2.22, 6.63, 19.8], [4.41, 13.25, 19.77], [4.4, 13.24, 22.82], [-2.26, 6.59, 22.92], [-2.21, 11.05, 7.37], [-4.42, 8.84, 7.29], [-4.42, 8.85, 10.41], [-2.21, 11.05, 10.43], [-2.21, 11.05, 13.54], [-4.42, 8.84, 13.54], [-4.42, 8.84, 16.67], [-2.21, 11.05, 16.67], [-2.21, 11.04, 19.84], [-4.43, 8.84, 19.81], [-4.44, 8.82, 22.91], [-2.21, 11.03, 23.03], [2.21, 2.21, 7.37], [0.0, 0.0, 7.29], [-8.84, 8.85, 10.41], [2.21, 2.21, 10.43], [2.21, 2.21, 13.54], [0.0, 0.0, 13.54], [0.0, 0.0, 16.67], [2.21, 2.21, 16.67], [2.22, 2.22, 19.8], [-8.83, 8.84, 19.77], [0.01, 0.01, 22.83], [2.19, 2.24, 22.91], [2.21, 6.63, 7.37], [0.0, 4.42, 7.29], [0.0, 4.43, 10.41], [2.21, 6.63, 10.43], [2.21, 6.63, 13.54], [0.0, 4.42, 13.54], [0.0, 4.42, 16.67], [2.21, 6.63, 16.67], [2.21, 6.63, 19.81], [-0.0, 4.43, 19.77], [-0.0, 4.44, 22.84], [2.21, 6.63, 22.93], [2.21, 11.05, 7.37], [0.0, 8.84, 7.29], [0.0, 8.85, 10.41], [2.21, 11.05, 10.43], [2.21, 11.05, 13.54], [0.0, 8.84, 13.54], [0.0, 8.84, 16.67], [2.21, 11.05, 16.67], [2.2, 11.03, 19.79], [-0.01, 8.83, 19.81], [-0.02, 8.82, 22.92], [2.23, 11.0, 22.88], [-6.63, 6.63, 7.37], [0.0, 13.27, 7.29], [0.0, 13.27, 10.41], [-6.63, 6.63, 10.43], [-6.63, 6.63, 13.54], [0.0, 13.26, 13.54], [0.0, 13.26, 16.67], [2.21, 15.47, 16.67], [2.21, 15.46, 19.81], [-0.0, 13.25, 19.81], [0.02, 13.25, 22.92], [2.2, 15.46, 22.93], [6.63, 6.63, 7.37], [4.42, 4.42, 7.29], [-4.42, 13.27, 10.41], [6.63, 6.63, 10.43], [6.63, 6.63, 13.54], [-4.42, 13.26, 13.54], [-4.42, 13.26, 16.67], [6.63, 6.63, 16.67], [-2.2, 15.46, 19.81], [-4.41, 13.26, 19.81], [-4.4, 13.26, 22.92], [-2.17, 15.49, 22.95], [-2.21, 2.21, 7.37], [4.42, 8.84, 7.29], [4.43, 8.85, 10.41], [-2.21, 2.21, 10.43], [6.63, 11.05, 13.54], [4.42, 8.84, 13.54], [4.42, 8.84, 16.67], [6.63, 11.05, 16.67], [6.63, 11.05, 19.74], [4.43, 8.83, 19.77], [4.43, 8.81, 22.83], [6.63, 11.05, 22.78], [3.93, 11.73, 46.46], [-0.26, 2.47, 44.73], [4.61, 10.41, 44.73], [3.06, 9.09, 43.39], [6.59, 10.86, 43.39], [2.16, 10.85, 41.95], [3.96, 7.34, 41.95], [3.94, 11.74, 40.53], [5.71, 8.21, 40.53], [-0.48, 2.9, 39.1], [4.83, 9.98, 39.1], [3.06, 9.09, 37.67], [6.6, 10.86, 37.67], [7.48, 9.09, 36.25], [-3.13, 3.79, 36.25], [3.94, 11.74, 34.82], [5.71, 8.21, 34.82], [-0.48, 2.9, 33.39], [4.83, 9.98, 33.39], [3.06, 9.1, 31.99], [6.6, 10.86, 31.95], [7.5, 9.06, 30.54], [-3.14, 3.82, 30.53], [3.93, 11.75, 29.11], [5.73, 8.18, 29.11], [2.57, 13.27, 27.76], [5.34, 10.22, 27.83], [6.59, 10.88, 26.01], [0.4, 1.13, 46.46], [-3.8, 9.54, 44.73], [-7.76, 8.64, 44.73], [-0.48, 16.16, 43.39], [-5.78, 9.09, 43.39], [7.46, 9.08, 41.95], [0.42, 14.41, 41.95], [0.41, 1.14, 40.53], [2.18, 15.28, 40.53], [-4.01, 9.98, 39.1], [-7.55, 8.21, 39.1], [-0.48, 16.16, 37.67], [-5.78, 9.09, 37.67], [-4.9, 7.32, 36.25], [-6.66, 10.86, 36.25], [0.41, 1.14, 34.82], [2.18, 15.28, 34.82], [-4.01, 9.98, 33.39], [-7.55, 8.21, 33.39], [-0.47, 16.16, 31.98], [-5.77, 9.09, 31.94], [-4.87, 7.3, 30.52], [-6.67, 10.89, 30.54], [0.43, 1.12, 29.11], [2.18, 15.28, 29.08], [-0.98, 2.65, 27.83], [-7.06, 8.43, 27.76], [-5.84, 9.3, 26.02], [2.16, 6.43, 46.46], [-2.03, 14.85, 44.73], [2.85, 5.1, 44.73], [1.29, 3.79, 43.39], [4.83, 5.56, 43.39], [0.39, 5.55, 41.95], [-6.65, 10.87, 41.95], [2.18, 6.44, 40.53], [-4.9, 11.74, 40.53], [-2.24, 15.28, 39.1], [3.06, 4.67, 39.1], [1.29, 3.79, 37.67], [4.83, 5.56, 37.67], [-3.13, 12.63, 36.25], [3.94, 7.32, 36.25], [2.18, 6.44, 34.82], [-4.9, 11.74, 34.82], [-2.24, 15.28, 33.39], [3.06, 4.67, 33.39], [1.29, 3.78, 31.98], [4.84, 5.55, 31.97], [-3.11, 12.62, 30.55], [3.95, 7.35, 30.57], [2.18, 6.44, 29.17], [-4.89, 11.78, 29.1], [0.92, 7.96, 27.76], [3.45, 4.91, 27.76], [4.64, 5.81, 26.0], [-1.37, 13.5, 46.46], [3.28, 13.08, 44.73], [-0.69, 12.17, 44.73], [-2.25, 10.86, 43.39], [1.29, 12.63, 43.39], [-3.15, 12.62, 41.95], [-1.34, 9.1, 41.95], [-1.36, 13.51, 40.53], [0.41, 9.98, 40.53], [3.06, 13.51, 39.1], [-0.48, 11.74, 39.1], [-2.24, 10.86, 37.67], [1.29, 12.63, 37.67], [2.18, 10.86, 36.25], [0.41, 14.4, 36.25], [-1.36, 13.51, 34.82], [0.41, 9.98, 34.82], [3.06, 13.51, 33.39], [-0.48, 11.74, 33.39], [-2.24, 10.86, 31.97], [1.28, 12.63, 31.94], [2.18, 10.83, 30.54], [0.38, 14.42, 30.53], [-1.37, 13.51, 29.06], [0.41, 9.95, 29.1], [6.13, 6.2, 27.71], [-0.04, 11.94, 27.77], [1.37, 12.38, 26.01], [-3.14, 8.2, 46.46], [1.51, 7.77, 44.73], [-2.46, 6.87, 44.73], [-4.02, 5.56, 43.39], [-0.48, 7.32, 43.39], [-4.91, 7.32, 41.95], [-3.11, 3.8, 41.95], [-3.13, 8.21, 40.53], [-1.36, 4.67, 40.53], [1.29, 8.21, 39.1], [-2.24, 6.44, 39.1], [-4.01, 5.56, 37.67], [-0.48, 7.32, 37.67], [0.41, 5.56, 36.25], [-1.36, 9.09, 36.25], [-3.13, 8.21, 34.82], [-1.36, 4.67, 34.82], [1.29, 8.21, 33.39], [-2.24, 6.44, 33.39], [-4.01, 5.56, 31.98], [-0.48, 7.33, 31.97], [0.4, 5.53, 30.56], [-1.37, 9.11, 30.54], [-3.11, 8.21, 29.06], [-1.37, 4.71, 29.09], [-4.44, 9.79, 27.77], [-1.76, 6.7, 27.7], [-0.3, 7.16, 25.98]], "largest_force_eV_per_A": 0.05}, "notes_on_the_results": {"warnings": ["ZnSe's bare levels, and so the dipole, are those of its partly filled plane, and may be far from a real surface's. So may the line-up, where the crystals hardly bond.", "In r²SCAN's narrower gaps the two crystals' bands overlap, so charge that passes between them may make the offsets too small."]}, "run_times": ["structure search with the learned potential PET-MAD and D3 (236 atoms): 457 s on 16 vCPUs (AMD EPYC).", "r²SCAN+rVV10 potentials and edges of a bulk crystal in our DFT code, 2 runs (2 atoms): 5 to 7 s each on 16 vCPUs (Intel Xeon).", "HSE06 band edges of a bulk crystal in our DFT code, 2 runs (2 atoms): 6 s each on 16 vCPUs (AMD EPYC).", "r²SCAN+rVV10 relaxation of a slab in our DFT code, 3 runs (96 to 236 atoms): 84 to 1,812 s each on 16 vCPUs (AMD EPYC, Intel Xeon).", "r²SCAN+rVV10 single point of a slab in our DFT code, 3 runs (96 to 236 atoms): 64 to 583 s each on 16 vCPUs (AMD EPYC)."]}